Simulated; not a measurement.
{"material": "C2/m CoGe(001) on P-3m1 SnSe₂(0001)", "family": "metals on semiconductors and insulators", "design": {"substrate": "SnSe2", "film": "CoGe", "fit": 1}, "method": "One abrupt interface between two stoichiometric slabs in vacuum, at 0 K, with the film strained to the substrate. Indices are on the axes of each space group's standard setting. Each crystal was relaxed beforehand in r²SCAN+rVV10 in VASP. The learned potential PET-MAD ranked its faces and endings, and with D3 chose the arrangement, and but for magnetic metals and some other magnets set the film's thinning and inner displacements and each slab's far face, which DFT holds as they are. r²SCAN+rVV10 in our DFT code (PAW, 480 eV, dipole correction) relaxed up to 6 Å on each side of the interface, and the same atoms of each slab alone, for up to three pairs of endings. The values are those of the pair with the highest work of separation less the cost of its two cuts, which is the potential's less what the bare slabs gain in DFT. Band edges are those of the unstrained bulk crystals in HSE06, plus any spin–orbit shift from r²SCAN in VASP, lined up by the atoms' potentials in each slab's middle, and followed to the interface along any field there.", "check_against_measurements": {"summary": "The barriers were compared with published measurements on 249 pairs, whatever face was measured and with a pair's two barriers related by its measured gap, and were 0.45 eV off for electrons and 0.53 for holes (root mean square), with the largest misses on wide gaps. Their differences between two substrates under one metal beat predicting none, though for electrons only narrowly without the gaps of over 5 eV, but those between two metals on one substrate didn't: they were 0.44 eV off against 0.38, though 70% of those measured at 0.2 eV or more had the right sign. The works were compared with those of 62 pairs, mostly from liquid drops on ceramics or glass and then raised by 28% (the median by which the solid metals' calculated surface energies exceed their liquids' measured surface tensions), and were 0.76 J/m² too high on average, most of all on nitrides, SiC and diamond, and their differences were worse than predicting none (1.04 against 0.54 J/m²). The dipole is unchecked. Where two metals' barriers were calculated to differ by 0.65 eV or more, the measured difference was typically a third of that, so a ranking of metals is the calculation's, and may not hold in real contacts. The 25 electron barriers that were calculated at 0.6 eV or less, with 1.5 eV or more for holes, were 0.5 eV too low on average. About a fifth of the library was added after this comparison: most of its magnets, ordered alloys and semimetals, every crystal of over 24 atoms, and those with Pr, Nd or a noble gas. Eleven electron barriers with those metals, seven of them Cr's, were then 0.77 eV off, or 0.43 without Cr on BN, which was 2.2 eV too low. Three more were stopped unfinished.", "properties": {"electron barrier": {"bar": "missed, with an error in a change of substrate of 0.63 eV, against a bar of 0.40 and 1.31 for predicting no change", "least_change_taken_as_resolved": "0.65 eV"}, "hole barrier": {"bar": "missed, with an error in a change of substrate of 0.80 eV, against a bar of 0.40 and 1.71 for predicting no change", "least_change_taken_as_resolved": "0.8 eV"}}, "failed": {"a barrier's change between two metals on one substrate": "an error of 0.44 eV, against a bar of 0.40 and 0.38 for predicting no change", "work of separation": "an error in a change of 1.04 J/m², against a bar of 0.45 and 0.54 for predicting no change"}}, "known_limit": "Against measurements of liquid metals on crystals with a gap, this method's works of separation did worse than predicting no change. They are those of ideal, clean faces, and can be many times the measured ones, above all on diamond, SiC and nitrides.", "warnings": ["Nothing tests how far the two crystals would react in time, or whether this interface could be grown. Other faces, endings or oxygen contents can give very different values."], "caution": "Some of these results are doubtful; see the notes after them.", "substrate": {"formula": "SnSe2", "space_group": "P-3m1", "lattice_lengths_A": [3.835, 3.835, 6.22], "face": "(0001)", "cells_in_the_ending": 1, "outer_planes_before_relaxing": "Se, Sn at 1.6 Å", "on_the_relaxed_bare_face": "each element's outermost atom lies at a depth of 0.0 Å for Se and 1.6 Å for Sn", "hse06_gap_eV": 1.27, "r2scan_rvv10_gap_without_spin_orbit_coupling_eV": 0.89, "spin_orbit_coupling_included": true, "bare_ionisation_energy_eV": 6.45, "bare_electron_affinity_eV": 5.18}, "film": {"formula": "CoGe", "space_group": "C2/m", "lattice_lengths_A": [11.555, 3.704, 4.861], "face": "(001)", "cells_in_the_ending": 1, "outer_planes_before_relaxing": "Co, Ge at 0.9 Å, CoGe at 1.5 Å, Co at 2.4 Å", "on_the_relaxed_bare_face": "each element's outermost atom lies at a depth of 0.0 Å for Co and 0.7 Å for Ge", "note": "The lattice lengths are the unstrained crystal's, and the bare levels the strained film's.", "bare_work_function_eV": 3.94}, "fit": "3 cells of CoGe(001) on 5 of SnSe₂(0001), with [010] along [11-20], in 63.7 Å² and 132 atoms; the film is strained by +3.5% and −4.2% in the plane and +0.1% along its normal", "values": {"electron_barrier_eV": 0.21, "hole_barrier_eV": 1.05, "work_of_separation_J_per_m2": 1.77, "shortest_distance_across_A": 2.15, "interface_dipole_eV": -1.46}, "standard_errors": {"electron_barrier_eV": 0.2, "hole_barrier_eV": 0.2, "interface_dipole_eV": 0.2}, "definitions": {"electron_barrier_eV": "The substrate's conduction edge less the Fermi level.", "hole_barrier_eV": "The Fermi level less the substrate's valence edge.", "work_of_separation_J_per_m2": "The energy to part the interface into two relaxed slabs, with the film still strained.", "shortest_distance_across_A": "The shortest distance between an atom of the substrate and one of the film.", "interface_dipole_eV": "How far joining raises the film's levels against the substrate's, from where a common vacuum level puts them.", "standard_errors": "Rough allowances for tied endings, a field in a slab, charge in r²SCAN's bands or a semimetal's gap on the k-mesh. They aren't statistical, and leave out the method's own error."}, "search": ["the learned potential PET-MAD, with D3's dispersion, relaxed 48 placings of 3 pairs of endings, and has a work of separation of 1.79 J/m² for this one", "SnSe₂ ends, before relaxing and in one cell of its face, in Se, Sn at 1.6 Å", "CoGe ends, before relaxing and in one cell of its face, in Co, Ge at 0.9 Å, CoGe at 1.5 Å, Co at 2.4 Å"], "other_endings": ["in the same DFT with CoGe ending in CoGe, Ge at 0.7 Å, Co at 1.6 Å, Ge at 2.4 Å, which ranks 0.78 J/m² behind: electron barrier 0.13 eV, hole barrier 1.14 eV, dipole −1.04 eV and work of separation 1.20 J/m², with a bare work function of 4.27 eV for CoGe and Co–Se nearest across (its joined cell's furthest atom, of Se, moved 0.68 Å; less sure, for charge in r²SCAN's own bands)", "in the same DFT with CoGe ending in Ge, CoGe at 0.6 Å, Co at 1.5 Å, CoGe at 2.5 Å, which ranks 1.24 J/m² behind: electron barrier 0.22 eV, hole barrier 1.05 eV, dipole −0.73 eV and work of separation 0.52 J/m², with a bare work function of 4.67 eV for CoGe and Co–Se nearest across (its joined cell's furthest atom, of Se, moved 0.97 Å; less sure, for charge in r²SCAN's own bands and the start of a reaction or of mixing)"], "bonding": "shortest distance across 2.15 Å (Co–Se, the film's atom first); contacts within 1.17 times their covalent radii and 0.7 Å of both atoms' shortest: Co–Se 12.6 per nm² at 2.15–2.47 Å, Ge–Se 4.7 per nm² at 2.54–2.72 Å", "structure": {"cell_A": [[3.834, 0.0, 0.0], [-1.917, 16.604, 0.0], [0.0, 0.0, 50.4]], "symbols": "Se Sn Se Se Sn Se Se Sn Se Se Sn Se Se Sn Se Se Sn Se Se Sn Se Se Sn Se Se Sn Se Se Sn Se Se Sn Se Se Sn Se Se Sn Se Se Sn Se Se Sn Se Se Sn Se Se Sn Se Se Sn Se Se Sn Se Se Sn Se Ge Ge Co Co Co Ge Ge Co Ge Ge Co Co Co Ge Ge Co Ge Ge Co Co Co Ge Ge Co Ge Ge Co Co Co Ge Ge Co Ge Ge Co Co Co Ge Ge Co Ge Ge Co Co Co Ge Ge Co Ge Ge Co Co Co Ge Ge Co Ge Ge Co Co Co Ge Ge Co Ge Ge Co Co Co Ge Ge Co", "substrate_atoms": 60, "positions_from_the_learned_potential_A": [[1.92, 1.11, 6.6], [0.01, 0.0, 8.17], [0.0, 2.22, 9.74], [1.92, 1.11, 12.78], [0.0, 0.0, 14.35], [0.0, 2.21, 15.93], [1.92, 1.11, 19.0], [0.0, 0.0, 20.57], [0.0, 2.21, 22.15], [1.91, 1.13, 24.78], [-0.01, 0.29, 26.46], [-0.16, 2.02, 29.61], [0.01, 4.43, 6.6], [1.93, 3.32, 8.17], [1.92, 5.54, 9.74], [0.0, 4.43, 12.78], [1.92, 3.32, 14.35], [1.92, 5.53, 15.93], [0.0, 4.43, 19.0], [1.92, 3.32, 20.57], [1.92, 5.53, 22.15], [-0.01, 4.42, 25.07], [1.9, 3.24, 26.64], [1.93, 5.79, 28.25], [1.92, 7.75, 6.6], [0.01, 6.64, 8.17], [0.0, 8.86, 9.74], [1.92, 7.75, 12.78], [0.0, 6.64, 14.35], [0.0, 8.86, 15.93], [1.92, 7.75, 19.0], [0.0, 6.64, 20.57], [0.0, 8.86, 22.15], [1.92, 7.97, 25.21], [0.01, 6.61, 26.5], [0.02, 9.12, 28.71], [0.01, 11.07, 6.6], [1.93, 9.97, 8.17], [1.92, 12.18, 9.74], [0.0, 11.07, 12.78], [1.92, 9.96, 14.35], [1.92, 12.18, 15.93], [0.0, 11.07, 19.0], [1.92, 9.96, 20.57], [1.92, 12.18, 22.15], [0.01, 11.24, 25.45], [1.93, 10.13, 26.92], [1.94, 12.06, 28.94], [1.92, 14.4, 6.6], [0.01, 13.29, 8.17], [0.0, 15.5, 9.74], [1.92, 14.39, 12.78], [0.0, 13.28, 14.35], [0.0, 15.5, 15.93], [1.92, 14.39, 19.0], [0.0, 13.28, 20.57], [0.0, 15.5, 22.15], [1.92, 14.44, 25.43], [-0.0, 13.55, 27.12], [-0.05, 15.88, 28.87], [0.06, 10.51, 43.8], [1.98, 7.5, 43.09], [0.06, 6.15, 43.0], [0.06, 8.66, 42.42], [1.98, 5.51, 41.41], [1.98, 9.63, 41.34], [0.06, 6.87, 40.72], [0.06, 9.08, 39.94], [1.98, 5.78, 39.03], [1.98, 8.61, 38.56], [0.06, 7.16, 38.34], [0.06, 9.52, 37.52], [1.98, 6.35, 36.69], [1.98, 10.43, 36.47], [0.06, 7.7, 35.97], [0.06, 9.95, 35.1], [1.97, 6.64, 34.32], [1.97, 9.44, 33.71], [0.05, 7.98, 33.62], [0.04, 10.39, 32.66], [1.98, 7.42, 32.06], [0.06, 5.96, 31.57], [0.06, 8.61, 31.17], [0.03, 11.03, 30.17], [1.97, 4.97, 43.8], [0.06, 1.96, 43.09], [1.98, 0.61, 43.0], [1.98, 3.13, 42.42], [-1.86, 16.58, 41.41], [0.06, 4.1, 41.34], [1.98, 1.33, 40.72], [1.98, 3.55, 39.94], [0.06, 0.25, 39.03], [0.06, 3.07, 38.56], [1.98, 1.63, 38.34], [1.98, 3.99, 37.52], [0.06, 0.81, 36.69], [0.06, 4.9, 36.47], [1.98, 2.16, 35.97], [1.98, 4.4, 35.12], [0.07, 1.11, 34.28], [0.08, 3.92, 33.69], [2.02, 2.48, 33.52], [2.0, 4.94, 32.73], [0.16, 1.72, 31.91], [1.98, 0.3, 31.75], [1.92, 3.18, 31.1], [1.96, 5.37, 30.36], [1.97, 16.04, 43.8], [0.06, 13.03, 43.09], [1.98, 11.68, 43.0], [1.98, 14.2, 42.42], [0.06, 11.04, 41.41], [0.06, 15.17, 41.34], [1.98, 12.4, 40.72], [1.98, 14.61, 39.94], [0.06, 11.32, 39.03], [0.06, 14.14, 38.56], [1.98, 12.7, 38.34], [1.98, 15.06, 37.52], [0.06, 11.88, 36.69], [0.06, 15.97, 36.47], [1.98, 13.23, 35.97], [1.98, 15.48, 35.11], [0.05, 12.16, 34.29], [0.06, 14.94, 33.72], [1.96, 13.53, 33.59], [1.99, 15.92, 32.72], [0.03, 12.85, 32.03], [1.95, 11.42, 31.66], [1.94, 14.12, 31.17], [1.84, 16.36, 30.23]], "relaxed_positions_A": [[1.92, 1.11, 6.6], [0.01, 0.0, 8.17], [0.0, 2.22, 9.74], [1.92, 1.11, 12.78], [0.0, 0.0, 14.35], [0.0, 2.21, 15.93], [1.92, 1.11, 19.0], [0.0, 0.0, 20.57], [0.0, 2.21, 22.15], [1.92, 1.12, 24.8], [0.01, 0.27, 26.5], [-0.07, 2.1, 29.7], [0.01, 4.43, 6.6], [1.93, 3.32, 8.17], [1.92, 5.54, 9.74], [0.0, 4.43, 12.78], [1.92, 3.32, 14.35], [1.92, 5.53, 15.93], [0.0, 4.43, 19.0], [1.92, 3.32, 20.57], [1.92, 5.53, 22.15], [0.01, 4.46, 25.15], [1.93, 3.19, 26.63], [1.93, 5.64, 28.33], [1.92, 7.75, 6.6], [0.01, 6.64, 8.17], [0.0, 8.86, 9.74], [1.92, 7.75, 12.78], [0.0, 6.64, 14.35], [0.0, 8.86, 15.93], [1.92, 7.75, 19.0], [0.0, 6.64, 20.57], [0.0, 8.86, 22.15], [1.93, 7.94, 25.29], [0.01, 6.63, 26.66], [0.02, 9.1, 28.68], [0.01, 11.07, 6.6], [1.93, 9.97, 8.17], [1.92, 12.18, 9.74], [0.0, 11.07, 12.78], [1.92, 9.96, 14.35], [1.92, 12.18, 15.93], [0.0, 11.07, 19.0], [1.92, 9.96, 20.57], [1.92, 12.18, 22.15], [0.02, 11.22, 25.43], [1.93, 10.12, 26.91], [1.94, 12.0, 28.93], [1.92, 14.4, 6.6], [0.01, 13.29, 8.17], [0.0, 15.5, 9.74], [1.92, 14.39, 12.78], [0.0, 13.28, 14.35], [0.0, 15.5, 15.93], [1.92, 14.39, 19.0], [0.0, 13.28, 20.57], [0.0, 15.5, 22.15], [1.93, 14.44, 25.4], [0.01, 13.54, 27.1], [-0.0, 15.91, 28.88], [0.04, 10.53, 43.83], [1.96, 7.52, 43.13], [0.04, 6.17, 43.03], [0.04, 8.69, 42.45], [1.96, 5.53, 41.44], [1.96, 9.66, 41.37], [0.05, 6.89, 40.76], [0.05, 9.11, 39.97], [1.96, 5.81, 39.07], [1.96, 8.63, 38.6], [0.04, 7.19, 38.38], [0.05, 9.55, 37.55], [1.96, 6.37, 36.73], [1.96, 10.46, 36.51], [0.05, 7.72, 36.01], [0.05, 9.95, 35.11], [1.96, 6.66, 34.37], [1.96, 9.48, 33.74], [0.05, 7.96, 33.64], [0.04, 10.34, 32.63], [1.96, 7.42, 32.07], [0.04, 5.97, 31.69], [0.05, 8.57, 31.16], [0.03, 11.06, 30.16], [1.96, 5.0, 43.83], [0.04, 1.99, 43.13], [1.96, 0.64, 43.03], [1.96, 3.15, 42.45], [-1.87, 16.6, 41.44], [0.05, 4.12, 41.37], [1.96, 1.36, 40.76], [1.96, 3.57, 39.97], [0.04, 0.28, 39.07], [0.05, 3.1, 38.6], [1.96, 1.65, 38.38], [1.96, 4.01, 37.55], [0.05, 0.84, 36.73], [0.05, 4.92, 36.51], [1.96, 2.19, 36.01], [1.96, 4.42, 35.16], [0.06, 1.12, 34.31], [0.05, 3.95, 33.81], [1.98, 2.52, 33.56], [1.97, 4.95, 32.77], [0.09, 1.64, 31.97], [1.96, 0.22, 31.74], [1.93, 3.16, 31.22], [1.96, 5.38, 30.46], [1.96, 16.07, 43.83], [0.04, 13.06, 43.13], [1.96, 11.71, 43.03], [1.96, 14.22, 42.45], [0.05, 11.07, 41.44], [0.05, 15.19, 41.37], [1.96, 12.43, 40.76], [1.96, 14.64, 39.97], [0.04, 11.34, 39.07], [0.05, 14.17, 38.6], [1.96, 12.72, 38.38], [1.96, 15.08, 37.55], [0.05, 11.91, 36.73], [0.05, 15.99, 36.51], [1.96, 13.26, 36.01], [1.96, 15.49, 35.13], [0.04, 12.16, 34.32], [0.04, 14.97, 33.78], [1.96, 13.51, 33.62], [1.96, 15.88, 32.72], [0.04, 12.82, 32.05], [1.95, 11.36, 31.68], [1.95, 14.08, 31.2], [1.92, 16.34, 30.28]], "largest_force_eV_per_A": 0.041}, "notes_on_the_results": {"warnings": ["The Fermi level has reached r²SCAN's own conduction band, whose carriers hold it back, so the barriers are less sure. The edges are read just behind the relaxed atoms.", "The joined cell has rearranged, moving an atom of Se in SnSe₂ by 1.3 Å, and another search could end elsewhere.", "The crystals have begun to react or mix, and the values include that. These atoms have lost at least half of their shortest bonds to their own crystal, and are bonded to the other: 1 Se of SnSe₂ (from Sn to Co)."]}, "run_times": ["structure search with the learned potential PET-MAD and D3 (132 atoms): 354 s on 16 vCPUs (AMD EPYC).", "r²SCAN+rVV10 potentials and edges of a bulk crystal in our DFT code (3 atoms): 5 s on 16 vCPUs (Intel Xeon).", "HSE06 band edges of a bulk crystal in our DFT code (3 atoms): 6 s on 16 vCPUs (AMD EPYC).", "r²SCAN+rVV10 relaxation of a slab in our DFT code, 7 runs (60 to 132 atoms): 26 to 2,240 s each on 16 vCPUs (AMD EPYC, Intel Xeon).", "r²SCAN+rVV10 single point of a slab in our DFT code, 7 runs (60 to 132 atoms): 37 to 848 s each on 16 vCPUs (AMD EPYC, Intel Xeon)."]}